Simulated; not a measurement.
{"material": "Fm-3m NiSi₂(111) on Fm-3m LuN(100)", "family": "metals on semiconductors and insulators", "design": {"substrate": "LuN", "film": "NiSi2", "fit": 1}, "method": "One abrupt interface between two stoichiometric slabs in vacuum, at 0 K, with the film strained to the substrate. Each crystal was relaxed beforehand in r²SCAN+rVV10 in VASP. The learned potential PET-MAD ranked its faces and endings, and with D3 chose the arrangement, and but for a ferromagnet set the film's thinning and inner displacements and each slab's far face, which DFT holds as they are. r²SCAN+rVV10 in our DFT code (PAW, 480 eV, dipole correction) relaxed up to 6 Å on each side of the interface, and the same atoms of each slab alone, for up to three pairs of endings. The values are those of the pair with the highest work of separation less what its two cuts cost in the potential. Band edges are those of the unstrained bulk crystals in HSE06, plus any spin–orbit shift from r²SCAN in VASP, lined up by the atoms' potentials in each slab's middle, and followed to the interface along any field there.", "check_against_measurements": {"summary": "The barriers were compared with published measurements on 249 pairs, whatever face was measured and with a pair's two barriers related by its measured gap, and were 0.45 eV off for electrons and 0.53 for holes (root mean square), with the largest misses on wide gaps. Their differences between two substrates under one metal beat predicting none, though for electrons only narrowly without the gaps of over 5 eV, but those between two metals on one substrate didn't: they were 0.44 eV off against 0.38, though 70% of those measured at 0.2 eV or more had the right sign. The works were compared with those of 62 pairs, mostly from liquid drops on ceramics or glass and then raised by 28% (the median by which the solid metals' calculated surface energies exceed their liquids' measured surface tensions), and were 0.76 J/m² too high on average, most of all on nitrides, SiC and diamond, and their differences were worse than predicting none (1.04 against 0.54 J/m²). The dipole is unchecked. Where two metals' barriers were calculated to differ by 0.65 eV or more, the measured difference was typically a third of that, so a ranking of metals is the calculation's, and may not hold in real contacts. The 25 electron barriers that were calculated at 0.6 eV or less, with 1.5 eV or more for holes, were 0.5 eV too low on average. About a fifth of the library was added after this comparison: most of its magnets, ordered alloys and semimetals, every crystal of over 24 atoms, and those with Pr, Nd or a noble gas. Eleven electron barriers with those metals, seven of them Cr's, were then 0.77 eV off, or 0.43 without Cr on BN, which was 2.2 eV too low. Three more were stopped unfinished.", "properties": {"electron barrier": {"bar": "missed, with an error in a change of substrate of 0.63 eV, against a bar of 0.40 and 1.31 for predicting no change", "least_change_taken_as_resolved": "0.65 eV"}, "hole barrier": {"bar": "missed, with an error in a change of substrate of 0.80 eV, against a bar of 0.40 and 1.71 for predicting no change", "least_change_taken_as_resolved": "0.8 eV"}}, "failed": {"a barrier's change between two metals on one substrate": "an error of 0.44 eV, against a bar of 0.40 and 0.38 for predicting no change", "work of separation": "an error in a change of 1.04 J/m², against a bar of 0.45 and 0.54 for predicting no change"}}, "known_limit": "Against measurements of liquid metals on crystals with a gap, this method's works of separation did worse than predicting no change. They are those of ideal, clean faces, and can be many times the measured ones, above all on diamond, SiC and nitrides. Where our DFT code holds a lanthanide's 4f shell in the core, it uses pslibrary's PAW files with an added f projector. That projector was set by agreement with VASP, so a repeat in VASP isn't wholly independent.", "warnings": ["The 4f electrons of Lu are held in the core, as for a trivalent atom.", "Nothing tests whether the two crystals would react, or whether this interface could be grown. Other faces, endings or oxygen contents can give very different values."], "caution": "Some of these results are doubtful; see the notes after them.", "substrate": {"formula": "LuN", "space_group": "Fm-3m", "lattice_lengths_A": [4.716, 4.716, 4.716], "face": "(100)", "cells_in_the_ending": 1, "outer_planes_before_relaxing": "LuN, LuN at 2.4 Å", "hse06_gap_eV": 1.06, "spin_orbit_coupling_included": true, "bare_ionisation_energy_eV": 3.94, "bare_electron_affinity_eV": 2.87}, "film": {"formula": "NiSi2", "space_group": "Fm-3m", "lattice_lengths_A": [5.375, 5.375, 5.375], "face": "(111)", "cells_in_the_ending": 1, "outer_planes_before_relaxing": "Si, Ni at 0.8 Å, Si at 1.6 Å", "bare_work_function_eV": 4.71}, "fit": "7 cells of NiSi₂(111) on 8 of LuN(100), with [1-21] along [011], in 89.0 Å² and 244 atoms; the film is strained by +1.3% and +0.3% in the plane and −0.4% along its normal", "values": {"electron_barrier_eV": -0.12, "hole_barrier_eV": 1.18, "work_of_separation_J_per_m2": 1.77, "shortest_distance_across_A": 1.83, "interface_dipole_eV": 1.95}, "standard_errors": {"electron_barrier_eV": 0.2, "hole_barrier_eV": 0.2}, "definitions": {"electron_barrier_eV": "The substrate's conduction edge less the Fermi level.", "hole_barrier_eV": "The Fermi level less the substrate's valence edge.", "work_of_separation_J_per_m2": "The energy to part the interface into two relaxed slabs, with the film still strained.", "shortest_distance_across_A": "The shortest distance between an atom of the substrate and one of the film.", "interface_dipole_eV": "How far joining raises the film's levels against the substrate's, from where a common vacuum level puts them.", "standard_errors": "Rough allowances for tied endings, a field in a slab or charge in r²SCAN's bands. They aren't statistical, and leave out the method's own error."}, "search": ["the learned potential PET-MAD, with D3's dispersion, relaxed 32 placings, and has a work of separation of 2.04 J/m² for this one", "LuN ends, before relaxing and in one cell of its face, in LuN, LuN at 2.4 Å", "NiSi₂ ends, before relaxing and in one cell of its face, in Si, Ni at 0.8 Å, Si at 1.6 Å"], "other_endings": [], "bonding": "shortest distance across 1.83 Å (Si–N, the film's atom first); contacts within 1.17 times their covalent radii and 0.7 Å of both atoms' shortest: Si–N 4.5 per nm² at 1.83–1.86 Å, Si–Lu 6.7 per nm² at 2.78–2.97 Å, Ni–Lu 7.9 per nm² at 2.97–3.37 Å", "structure": {"cell_A": [[-6.669, 0.0, 0.0], [-3.335, -13.338, 0.0], [0.0, 0.0, 48.0]], "symbols": "Lu N Lu N Lu N Lu N Lu N Lu N Lu N Lu N Lu N Lu N Lu N Lu N Lu N Lu N Lu N Lu N Lu N Lu N Lu N Lu N Lu N Lu N Lu N Lu N Lu N Lu N Lu N Lu N Lu N Lu N Lu N Lu N Lu N Lu N Lu N Lu N Lu N Lu N Lu N Lu N Lu N Lu N Lu N Lu N Lu N Lu N Lu N Lu N Lu N Lu N Lu N Lu N Lu N Lu N Lu N Lu N Lu N Lu N Lu N Lu N Lu N Lu N Lu N Lu N Lu N Lu N Lu N Lu N Lu N Lu N Lu N Lu N Lu N Lu N Lu N Lu N Lu N Lu N Lu N Lu N Si Ni Si Si Ni Si Si Ni Si Si Ni Si Si Ni Si Si Ni Si Si Ni Si Si Ni Si Si Ni Si Si Ni Si Si Ni Si Si Ni Si Si Ni Si Si Ni Si Si Ni Si Si Ni Si Si Ni Si Si Ni Si Si Ni Si Si Ni Si Si Ni Si Si Ni Si Si Ni Si Si Ni Si Si Ni Si Si Ni Si Si Ni Si Si Ni Si", "substrate_atoms": 160, "positions_from_the_learned_potential_A": [[-5.0, -8.34, 6.99], [-3.33, -6.67, 6.99], [-6.67, -10.0, 9.29], [-5.0, -8.33, 9.27], [-5.0, -8.34, 11.63], [-3.33, -10.0, 11.63], [-6.67, -10.0, 13.99], [-5.0, -8.34, 13.99], [-5.0, -8.34, 16.35], [-6.67, -10.0, 16.35], [-6.67, -10.0, 18.71], [-5.0, -8.34, 18.71], [-5.0, -8.34, 21.07], [-6.67, -10.0, 21.07], [-6.67, -10.0, 23.42], [-5.0, -8.34, 23.42], [-5.0, -8.32, 25.73], [-6.67, -9.99, 25.77], [-6.66, -9.96, 28.04], [-4.98, -8.39, 28.26], [-5.0, -5.0, 6.99], [-3.33, -3.33, 6.99], [-6.67, -6.67, 9.29], [-5.0, -5.0, 9.27], [-5.0, -5.0, 11.63], [-3.33, -6.67, 11.63], [-6.67, -6.67, 13.99], [-5.0, -5.0, 13.99], [-5.0, -5.0, 16.35], [-6.67, -6.67, 16.35], [-6.67, -6.67, 18.71], [-5.0, -5.0, 18.71], [-5.0, -5.0, 21.07], [-6.67, -6.67, 21.07], [-6.67, -6.67, 23.42], [-5.0, -5.0, 23.42], [-5.0, -5.0, 25.78], [-6.64, -6.67, 25.82], [-6.77, -6.67, 28.17], [-4.99, -5.02, 28.29], [-5.0, -1.67, 6.99], [-6.67, -13.34, 6.99], [-6.67, -3.34, 9.29], [-5.0, -1.66, 9.27], [-5.0, -1.67, 11.63], [-3.33, -3.33, 11.63], [-6.67, -3.33, 13.99], [-5.0, -1.67, 13.99], [-5.0, -1.67, 16.35], [-6.67, -3.33, 16.35], [-6.67, -3.33, 18.71], [-5.0, -1.67, 18.71], [-5.0, -1.67, 21.07], [-6.67, -3.33, 21.07], [-6.67, -3.33, 23.42], [-5.0, -1.67, 23.42], [-5.0, -1.67, 25.78], [-6.65, -3.33, 25.83], [-6.77, -3.34, 28.18], [-4.99, -1.64, 28.29], [-8.34, -8.34, 6.99], [-6.67, -6.67, 6.99], [-3.33, -10.0, 9.29], [-8.34, -8.33, 9.27], [-8.34, -8.34, 11.63], [-6.67, -10.0, 11.63], [-3.33, -10.0, 13.99], [-8.34, -8.34, 13.99], [-8.34, -8.34, 16.35], [-3.33, -10.0, 16.35], [-3.33, -10.0, 18.71], [-8.34, -8.34, 18.71], [-8.34, -8.34, 21.07], [-3.33, -10.0, 21.07], [-3.33, -10.0, 23.42], [-8.34, -8.34, 23.42], [-8.34, -8.33, 25.73], [-3.34, -10.01, 25.77], [-3.33, -10.04, 28.05], [-8.36, -8.38, 27.92], [-1.67, -5.0, 6.99], [-6.67, -3.33, 6.99], [-3.33, -6.67, 9.29], [-1.67, -5.0, 9.27], [-1.67, -5.0, 11.63], [-6.67, -6.67, 11.63], [-3.33, -6.67, 13.99], [-1.67, -5.0, 13.99], [-1.67, -5.0, 16.35], [-3.33, -6.67, 16.35], [-3.33, -6.67, 18.71], [-1.67, -5.0, 18.71], [-1.67, -5.0, 21.07], [-3.33, -6.67, 21.07], [-3.33, -6.67, 23.42], [-1.67, -5.0, 23.42], [-1.67, -5.0, 25.75], [-3.36, -6.68, 25.79], [-3.23, -6.72, 28.15], [-1.68, -5.03, 27.95], [-1.67, -1.67, 6.99], [-10.0, -13.34, 6.99], [-3.33, -3.34, 9.29], [-1.67, -1.66, 9.27], [-1.67, -1.67, 11.63], [-6.67, -3.33, 11.63], [-3.33, -3.33, 13.99], [-1.67, -1.67, 13.99], [-1.67, -1.67, 16.35], [-3.33, -3.33, 16.35], [-3.33, -3.33, 18.71], [-1.67, -1.67, 18.71], [-1.67, -1.67, 21.07], [-3.33, -3.33, 21.07], [-3.33, -3.33, 23.42], [-1.67, -1.67, 23.42], [-1.67, -1.67, 25.75], [-3.36, -3.33, 25.81], [-3.23, -3.33, 28.17], [-1.68, -1.64, 27.95], [-5.0, -11.67, 6.99], [-3.33, -10.0, 6.99], [-3.33, -0.0, 9.29], [-5.0, -11.67, 9.27], [-5.0, -11.67, 11.63], [-0.0, -0.0, 11.63], [-3.33, -0.0, 13.99], [-5.0, -11.67, 13.99], [-5.0, -11.67, 16.35], [-3.33, -0.0, 16.35], [-3.33, -0.0, 18.71], [-5.0, -11.67, 18.71], [-5.0, -11.67, 21.07], [-3.33, -0.0, 21.07], [-3.33, -0.0, 23.42], [-5.0, -11.67, 23.42], [-5.0, -11.68, 25.73], [-6.7, -13.33, 25.79], [-6.57, -13.29, 28.15], [-5.03, -11.62, 27.92], [-8.34, -11.67, 6.99], [-6.67, -10.0, 6.99], [-6.67, -0.0, 9.29], [-8.34, -11.67, 9.27], [-8.34, -11.67, 11.63], [-3.33, -0.0, 11.63], [0.0, 0.0, 13.99], [-8.34, -11.67, 13.99], [-8.34, -11.67, 16.35], [0.0, 0.0, 16.35], [0.0, 0.0, 18.71], [-8.34, -11.67, 18.71], [-8.34, -11.67, 21.07], [0.0, 0.0, 21.07], [0.0, 0.0, 23.42], [-8.34, -11.67, 23.42], [-8.33, -11.69, 25.73], [-9.98, -13.33, 25.81], [-0.1, -0.01, 28.16], [-8.32, -11.61, 28.26], [-2.56, -1.42, 41.01], [-7.01, -1.43, 40.26], [-1.46, -3.33, 39.55], [-7.0, -1.42, 37.97], [-1.45, -3.33, 37.19], [-2.57, -1.42, 36.45], [-1.45, -3.33, 34.89], [-2.58, -1.43, 34.15], [-7.02, -1.42, 33.4], [-2.55, -1.44, 31.85], [-6.96, -1.41, 31.13], [-1.52, -3.33, 30.55], [-5.89, -3.33, 41.01], [-3.67, -3.33, 40.26], [-4.79, -5.24, 39.55], [-3.67, -3.33, 37.97], [-4.79, -5.23, 37.19], [-5.91, -3.33, 36.45], [-4.8, -5.25, 34.88], [-5.91, -3.33, 34.16], [-3.7, -3.33, 33.38], [-5.89, -3.33, 31.82], [-3.73, -3.33, 31.1], [-4.86, -5.12, 30.11], [-5.89, -7.14, 41.01], [-3.67, -7.14, 40.26], [-4.79, -9.05, 39.55], [-3.67, -7.14, 37.97], [-4.79, -9.05, 37.19], [-5.91, -7.14, 36.45], [-4.79, -9.06, 34.87], [-5.92, -7.16, 34.14], [-3.7, -7.14, 33.36], [-5.93, -7.17, 31.79], [-3.75, -7.02, 31.08], [-4.89, -8.78, 30.09], [-2.56, -5.23, 41.01], [-7.01, -5.24, 40.26], [-8.13, -7.14, 39.55], [-7.0, -5.23, 37.97], [-8.12, -7.14, 37.19], [-2.57, -5.24, 36.45], [-8.13, -7.15, 34.88], [-2.58, -5.23, 34.15], [-7.02, -5.24, 33.4], [-2.55, -5.21, 31.85], [-6.96, -5.24, 31.13], [-8.2, -7.12, 30.51], [-5.89, -10.95, 41.01], [-3.67, -10.95, 40.26], [-4.79, -12.86, 39.55], [-3.67, -10.95, 37.97], [-4.79, -12.86, 37.19], [-5.91, -10.95, 36.45], [-4.79, -12.85, 34.88], [-5.91, -10.96, 34.12], [-3.7, -10.93, 33.31], [-5.92, -10.98, 31.76], [-3.69, -10.85, 31.01], [-4.86, -12.87, 30.51], [-2.56, -9.04, 41.01], [-7.01, -9.05, 40.26], [-8.13, -10.95, 39.55], [-7.0, -9.04, 37.97], [-8.12, -10.95, 37.19], [-2.57, -9.05, 36.45], [-8.13, -10.94, 34.87], [-2.57, -9.03, 34.12], [-7.03, -9.07, 33.31], [-2.58, -9.01, 31.76], [-7.02, -9.14, 31.01], [-8.22, -11.22, 30.09], [-9.23, -12.86, 41.01], [-7.01, -12.86, 40.26], [-4.79, -1.42, 39.55], [-7.0, -12.86, 37.97], [-4.79, -1.42, 37.19], [-9.24, -12.86, 36.45], [-4.8, -1.41, 34.88], [-9.25, -12.83, 34.14], [-7.04, -12.86, 33.36], [-9.27, -12.82, 31.79], [-7.08, -12.97, 31.08], [-4.86, -1.53, 30.11]], "relaxed_positions_A": [[-5.0, -8.34, 6.99], [-3.33, -6.67, 6.99], [-6.67, -10.0, 9.29], [-5.0, -8.33, 9.27], [-5.0, -8.34, 11.63], [-3.33, -10.0, 11.63], [-6.67, -10.0, 13.99], [-5.0, -8.34, 13.99], [-5.0, -8.34, 16.35], [-6.67, -10.0, 16.35], [-6.67, -10.0, 18.71], [-5.0, -8.34, 18.71], [-5.0, -8.34, 21.07], [-6.67, -10.0, 21.07], [-6.67, -10.0, 23.42], [-5.0, -8.34, 23.42], [-4.99, -8.32, 25.74], [-6.67, -9.99, 25.77], [-6.66, -9.97, 28.05], [-4.98, -8.41, 28.27], [-5.0, -5.0, 6.99], [-3.33, -3.33, 6.99], [-6.67, -6.67, 9.29], [-5.0, -5.0, 9.27], [-5.0, -5.0, 11.63], [-3.33, -6.67, 11.63], [-6.67, -6.67, 13.99], [-5.0, -5.0, 13.99], [-5.0, -5.0, 16.35], [-6.67, -6.67, 16.35], [-6.67, -6.67, 18.71], [-5.0, -5.0, 18.71], [-5.0, -5.0, 21.07], [-6.67, -6.67, 21.07], [-6.67, -6.67, 23.42], [-5.0, -5.0, 23.42], [-4.99, -5.0, 25.79], [-6.64, -6.67, 25.81], [-6.76, -6.66, 28.14], [-5.0, -5.04, 28.31], [-5.0, -1.67, 6.99], [-6.67, -13.34, 6.99], [-6.67, -3.34, 9.29], [-5.0, -1.66, 9.27], [-5.0, -1.67, 11.63], [-3.33, -3.33, 11.63], [-6.67, -3.33, 13.99], [-5.0, -1.67, 13.99], [-5.0, -1.67, 16.35], [-6.67, -3.33, 16.35], [-6.67, -3.33, 18.71], [-5.0, -1.67, 18.71], [-5.0, -1.67, 21.07], [-6.67, -3.33, 21.07], [-6.67, -3.33, 23.42], [-5.0, -1.67, 23.42], [-4.99, -1.67, 25.79], [-6.65, -3.33, 25.83], [-6.76, -3.33, 28.15], [-5.0, -1.63, 28.31], [-8.34, -8.34, 6.99], [-6.67, -6.67, 6.99], [-3.33, -10.0, 9.29], [-8.34, -8.33, 9.27], [-8.34, -8.34, 11.63], [-6.67, -10.0, 11.63], [-3.33, -10.0, 13.99], [-8.34, -8.34, 13.99], [-8.34, -8.34, 16.35], [-3.33, -10.0, 16.35], [-3.33, -10.0, 18.71], [-8.34, -8.34, 18.71], [-8.34, -8.34, 21.07], [-3.33, -10.0, 21.07], [-3.33, -10.0, 23.42], [-8.34, -8.34, 23.42], [-8.33, -8.33, 25.74], [-3.34, -10.01, 25.77], [-3.33, -10.03, 28.05], [-8.37, -8.36, 27.93], [-1.67, -5.0, 6.99], [-6.67, -3.33, 6.99], [-3.33, -6.67, 9.29], [-1.67, -5.0, 9.27], [-1.67, -5.0, 11.63], [-6.67, -6.67, 11.63], [-3.33, -6.67, 13.99], [-1.67, -5.0, 13.99], [-1.67, -5.0, 16.35], [-3.33, -6.67, 16.35], [-3.33, -6.67, 18.71], [-1.67, -5.0, 18.71], [-1.67, -5.0, 21.07], [-3.33, -6.67, 21.07], [-3.33, -6.67, 23.42], [-1.67, -5.0, 23.42], [-1.67, -5.0, 25.76], [-3.38, -6.67, 25.79], [-3.24, -6.71, 28.15], [-1.68, -5.03, 27.94], [-1.67, -1.67, 6.99], [-10.0, -13.34, 6.99], [-3.33, -3.34, 9.29], [-1.67, -1.66, 9.27], [-1.67, -1.67, 11.63], [-6.67, -3.33, 11.63], [-3.33, -3.33, 13.99], [-1.67, -1.67, 13.99], [-1.67, -1.67, 16.35], [-3.33, -3.33, 16.35], [-3.33, -3.33, 18.71], [-1.67, -1.67, 18.71], [-1.67, -1.67, 21.07], [-3.33, -3.33, 21.07], [-3.33, -3.33, 23.42], [-1.67, -1.67, 23.42], [-1.67, -1.67, 25.76], [-3.37, -3.33, 25.8], [-3.22, -3.33, 28.19], [-1.68, -1.63, 27.94], [-5.0, -11.67, 6.99], [-3.33, -10.0, 6.99], [-3.33, -0.0, 9.29], [-5.0, -11.67, 9.27], [-5.0, -11.67, 11.63], [0.0, 0.0, 11.63], [-3.33, 0.0, 13.99], [-5.0, -11.67, 13.99], [-5.0, -11.67, 16.35], [-3.33, 0.0, 16.35], [-3.33, 0.0, 18.71], [-5.0, -11.67, 18.71], [-5.0, -11.67, 21.07], [-3.33, 0.0, 21.07], [-3.33, 0.0, 23.42], [-5.0, -11.67, 23.42], [-5.0, -11.67, 25.74], [-6.71, -13.33, 25.79], [-6.57, -13.29, 28.15], [-5.04, -11.64, 27.93], [-8.34, -11.67, 6.99], [-6.67, -10.0, 6.99], [-6.67, -0.0, 9.29], [-8.34, -11.67, 9.27], [-8.34, -11.67, 11.63], [-3.33, 0.0, 11.63], [0.0, 0.0, 13.99], [-8.34, -11.67, 13.99], [-8.34, -11.67, 16.35], [0.0, 0.0, 16.35], [0.0, 0.0, 18.71], [-8.34, -11.67, 18.71], [-8.34, -11.67, 21.07], [0.0, 0.0, 21.07], [0.0, 0.0, 23.42], [-8.34, -11.67, 23.42], [-8.33, -11.69, 25.74], [-9.97, -13.33, 25.81], [-0.09, -0.01, 28.14], [-8.32, -11.6, 28.27], [-2.52, -1.42, 41.07], [-6.98, -1.42, 40.32], [-1.42, -3.33, 39.62], [-6.97, -1.42, 38.04], [-1.42, -3.32, 37.26], [-2.54, -1.42, 36.52], [-1.44, -3.33, 34.95], [-2.56, -1.43, 34.2], [-7.01, -1.41, 33.45], [-2.58, -1.45, 31.86], [-6.98, -1.4, 31.19], [-1.49, -3.33, 30.56], [-5.86, -3.32, 41.07], [-3.64, -3.33, 40.32], [-4.76, -5.23, 39.62], [-3.64, -3.32, 38.04], [-4.75, -5.23, 37.26], [-5.87, -3.33, 36.52], [-4.78, -5.25, 34.94], [-5.9, -3.33, 34.22], [-3.7, -3.33, 33.4], [-5.9, -3.33, 31.86], [-3.74, -3.33, 31.11], [-4.86, -5.13, 30.13], [-5.86, -7.13, 41.07], [-3.64, -7.14, 40.32], [-4.76, -9.04, 39.62], [-3.64, -7.13, 38.04], [-4.75, -9.04, 37.26], [-5.87, -7.14, 36.52], [-4.77, -9.07, 34.93], [-5.9, -7.18, 34.19], [-3.69, -7.13, 33.38], [-5.92, -7.19, 31.83], [-3.74, -7.04, 31.09], [-4.9, -8.77, 30.1], [-2.52, -5.23, 41.07], [-6.98, -5.23, 40.32], [-8.09, -7.14, 39.62], [-6.97, -5.23, 38.04], [-8.09, -7.14, 37.26], [-2.54, -5.23, 36.52], [-8.11, -7.14, 34.94], [-2.57, -5.23, 34.2], [-7.01, -5.24, 33.45], [-2.58, -5.21, 31.86], [-6.98, -5.26, 31.2], [-8.18, -7.15, 30.53], [-5.86, -10.95, 41.07], [-3.64, -10.95, 40.32], [-4.76, -12.85, 39.62], [-3.64, -10.95, 38.04], [-4.75, -12.85, 37.26], [-5.87, -10.95, 36.52], [-4.78, -12.86, 34.94], [-5.89, -10.98, 34.17], [-3.69, -10.91, 33.34], [-5.94, -10.98, 31.78], [-3.71, -10.86, 31.04], [-4.85, -12.85, 30.53], [-2.52, -9.04, 41.07], [-6.98, -9.04, 40.32], [-8.09, -10.95, 39.62], [-6.97, -9.04, 38.04], [-8.09, -10.95, 37.26], [-2.54, -9.04, 36.52], [-8.11, -10.93, 34.93], [-2.56, -9.02, 34.17], [-7.02, -9.08, 33.34], [-2.6, -9.02, 31.78], [-7.04, -9.14, 31.04], [-8.23, -11.23, 30.1], [-9.19, -12.85, 41.07], [-6.98, -12.85, 40.32], [-4.76, -1.42, 39.62], [-6.97, -12.85, 38.04], [-4.75, -1.42, 37.26], [-9.21, -12.85, 36.52], [-4.78, -1.41, 34.94], [-9.23, -12.82, 34.19], [-7.03, -12.87, 33.38], [-9.26, -12.81, 31.83], [-7.08, -12.96, 31.1], [-4.86, -1.54, 30.13]], "largest_force_eV_per_A": 0.014}, "notes_on_the_results": {"warnings": ["The Fermi level has reached r²SCAN's own conduction band, whose carriers hold it back, so the barriers are less sure. The edges are read just behind the relaxed atoms.", "A negative barrier's size isn't reliable, since the edges were corrected after the charge had settled, and the k-mesh misses the band's extremum. It means that there is little or no barrier, and that the other is about the gap."]}, "run_times": ["structure search with the learned potential PET-MAD and D3 (244 atoms): 484 s on 16 vCPUs (AMD EPYC).", "r²SCAN+rVV10 potentials and edges of a bulk crystal in our DFT code (2 atoms): 7 s on 16 vCPUs (AMD EPYC).", "HSE06 band edges of a bulk crystal in our DFT code (2 atoms): 9 s on 16 vCPUs (AMD EPYC).", "r²SCAN+rVV10 relaxation of a slab in our DFT code, 2 runs (160 to 244 atoms): 913 to 5,749 s each on 16 vCPUs (AMD EPYC).", "r²SCAN+rVV10 single point of a slab in our DFT code (244 atoms): 3,870 s on 60 vCPUs (AMD EPYC).", "r²SCAN+rVV10 single point of a slab in our DFT code (160 atoms): 3,598 s on 16 vCPUs (Intel Xeon).", "r²SCAN+rVV10 relaxation of a slab in our DFT code (84 atoms): 121 s on 16 vCPUs (AMD EPYC).", "r²SCAN+rVV10 single point of a slab in our DFT code (84 atoms): 158 s on 16 vCPUs (Intel Xeon)."]}